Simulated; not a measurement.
{"formula": "Ga4AlSb5", "space_group": "R3m", "property": "Pockels effect", "method": {"name": "r²SCAN perturbation theory for χ⁽²⁾, the Raman tensors and the Born charges, and r²SCAN+rVV10 finite displacements for the vibrations at Γ, in a clamped cell at 0 K and at low optical frequency", "program": "The DFT code, with our own scripts for combining those by Veithen, Gonze and Ghosez's formula", "known_error": "The error of these figures isn't known, since our tests against measurement counted no such run."}, "notes": ["If spin–orbit coupling, which this response leaves out, makes the real gap narrower than r²SCAN's is without it, the electrons' response is probably larger, and if it closes or inverts the gap these values don't hold.", "The remaining notes are on the crystal's structure and ground state.", "Without spin–orbit coupling, a narrow gap in r²SCAN+rVV10 of a compound of Sb, Te, Hg or Tl can be too wide as well as too narrow.", "With spin–orbit coupling a gap in r²SCAN+rVV10 is usually too narrow, so it needn't be nearer the real one than the gap without."], "caution": "Some of these results are doubtful; see the notes after them.", "structure": {"cell": {"a": 4.325, "c": 52.961}, "sites": [["Ga", "3a", 0, 0, 0], ["Ga", "3a", 0, 0, 0.2004], ["Ga", "3a", 0, 0, 0.3998], ["Ga", "3a", 0, 0, 0.6002], ["Al", "3a", 0, 0, 0.8], ["Sb", "3a", 0, 0, 0.0499], ["Sb", "3a", 0, 0, 0.2503], ["Sb", "3a", 0, 0, 0.4498], ["Sb", "3a", 0, 0, 0.6501], ["Sb", "3a", 0, 0, 0.8504]], "relaxed_in": "r²SCAN+rVV10", "starting_structure": "a guess, made by putting other elements into another crystal's structure, and relaxing or resizing it with learned potentials"}, "values": {"largest_r_pm_per_V": null, "largest_n3r_pm_per_V": null, "largest_n3r_over_the_permittivity_along_the_field_pm_per_V": null}, "ground_state": {"method": "r²SCAN+rVV10", "program": "dft", "energy_above_hull_meV_per_atom": 1, "magnetic_order": "none"}, "notes_on_the_results": {"notes": ["This run failed a check, so its figures are only in these notes, as calculated, and aren't given as values. In r²SCAN+rVV10 the least direct gap is only 0.61 eV, under our limit of 0.7 eV, below which a response of third order depends strongly on the gap, and may not be converged.", "The electrons' response keeps r²SCAN's own gap, which is about 0.6 eV on its k-mesh, though a mesh can miss the band edges. The cell is clamped, as above its acoustic resonances, so the part that a piezoelectric strain adds is left out.", "r in pm/V, with its electrons' and its ions' parts in brackets, and x along a and z along c: r₃₃ = −4.28 (−5.52, +1.24), r₂₂ = +3.64 (+4.57, −0.92), r₁₃ = +2.57 (+3.09, −0.52), r₅₁ = +2.54 (+3.15, −0.61), and symmetry gives the rest.", "The largest coefficient for any polarisation of the light and direction of the field is 5.17 pm/V, for light polarised at θ = 70° from z and φ = −30° from x, and a field at θ = 70° from z and φ = −30° from x. The clamped permittivity along that field is 15.2.", "Of that coefficient, taken as positive, the electrons give +6.41 pm/V and the ions −1.24. The ions' largest part comes from the vibration at 224 cm⁻¹ (−0.93 pm/V, with its kinetic energy 63% on Ga and 37% on Sb).", "The electrons' refractive index n at low frequency is 3.755 for light polarised across c and 3.720 along it. A field E changes the refractive index n by −n³rE/2.", "The product n³r reaches 273 pm/V, for about the same light and field as r.", "The ratio of n³r to the clamped permittivity along the field reaches 17.9 pm/V, for about the same light and field as r."]}, "run_times": {"this_property": ["r²SCAN DFPT Raman tensors and χ⁽²⁾ with their ground state (10 atoms, 49 k-points, 784-point k-mesh for the density and further k-points of its own for the field's response): 57 min on 16 vCPUs (AMD EPYC).", "r²SCAN+rVV10 finite-difference Γ-point phonons with their ground state (10 atoms, 169 k-points): 2.5 min on 16 vCPUs (Intel Xeon).", "r²SCAN DFPT permittivity and Born charges with their ground state (10 atoms, 169 k-points, further k-points of its own for the field's response): 2.5 min on 16 vCPUs (AMD EPYC).", "Together these used 16 vCPU-hours."]}}